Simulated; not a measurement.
{"formula": "Y3Ga8", "space_group": "C2/m", "property": "plasma frequency and Fermi velocity", "method": {"name": "r²SCAN", "program": "The DFT code and BoltzTraP2 26.3.1", "known_error": "In our tests on 28 metals, its plasma frequencies missed the measured ones by 13% in the median and were mostly too high, most of all in the magnets Fe and FeSn, at 1.7 and 2.6 times the measured."}, "notes": ["BoltzTraP2 interpolated the bands from 5772 irreducible k-points. The sums over the Fermi surface are at 300 K, without spin–orbit coupling. The plasma frequency is Drude's, unscreened. All electrons are taken to have one mean free path λ, which isn't calculated. Correlations that make electrons heavier are left out."], "structure": {"cell": {"a": 15.445, "b": 4.123, "c": 7.135, "beta": 105.63}, "sites": [["Y", "2a", 0, 0, 0], ["Y", "4i", 0.1399, 0, 0.5867], ["Ga", "4i", 0.2105, 0, 0.1589], ["Ga", "4i", 0.3473, 0, 0.7121], ["Ga", "4i", 0.36, 0, 0.0817], ["Ga", "4i", 0.4975, 0, 0.6685]], "relaxed_in": "r²SCAN", "starting_structure": "a guess, made by putting other elements into another crystal's structure, and relaxing or resizing it with learned potentials"}, "values": {"plasma_frequency_eV": 3.49, "rms_fermi_velocity_1e5_m_per_s": 6.33, "resistivity_times_mean_free_path_1e-16_ohm_m2": 27.3, "lowest_plasma_frequency_eV": 2.96, "highest_plasma_frequency_eV": 3.81, "resistivity_times_mean_free_path_along_best_axis_1e-16_ohm_m2": 23.7, "resistivity_times_mean_free_path_along_worst_axis_1e-16_ohm_m2": 35.6}, "ground_state": {"method": "r²SCAN", "program": "dft", "energy_above_hull_meV_per_atom": 0, "magnetic_order": "none"}, "notes_on_the_results": {"notes": ["The plasma frequency is 3.81 eV at 17° from the normal to the ab plane, 3.64 along b and 2.96 at 17° from a, with a root mean square of 3.49. On their own k-mesh, these sums have 0.23 states per eV and atom at the Fermi level.", "The resistivity times λ is 23.7 × 10⁻¹⁶ Ω m² at 15° from the normal to the ab plane, 25.4 along b and 35.6 at 15° from a, with a harmonic mean of 27.3."]}, "run_times": {"this_property": ["r²SCAN single point with band energies, 11 runs (11 atoms, 225 k-points): from 9 s (bands at 112 k-points) to 52 s (bands at 2,018 k-points) on 16 vCPUs (AMD EPYC), summing to 5.2 min.", "BoltzTraP2, band interpolation and Boltzmann transport, 4 runs (11 atoms, 5 bands): from 5 s (262 irreducible k-points) to 28 s (2,018 irreducible k-points) on 4 vCPUs (AMD EPYC), summing to 49 s.", "BoltzTraP2, band interpolation and Boltzmann transport (11 atoms, 5 bands, 5,772 irreducible k-points): 2.0 min on 32 vCPUs (AMD EPYC).", "Together these used 2.5 vCPU-hours."]}}